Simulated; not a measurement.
{"film": "amorphous In–Ga–Zn oxide (In:Ga:Zn = 1:3:6)", "defect": "one added F", "series": "Added F atoms in amorphous In–Ga–Zn oxide (In:Ga:Zn = 1:3:6), from site to site", "method": "Plane-wave PAW DFT in our DFT code, at the one k-point (¼, ¼, ¼) and at the film's own fixed lattice. r²SCAN found the structures, with the middle of a smooth cutoff at 330 eV in the searches and then at 540 eV. HSE06, DD-PBE0 and HISS are single points at those structures, at 510 eV. DD-PBE0 has 1/ε∞ = 0.288 of exact exchange, by the film's calculated ε∞, and HISS is a double range-separated hybrid. An even number of electrons was relaxed without spin, and then tested for a lower magnetic state in r²SCAN, but not in the hybrids. \"HSE06, relaxed\" is no single point, but has each structure converged again in HSE06. At each charge DFT relaxed starting structures about the site. Where a first round of those gave a form of the wanted sort, with an even number of electrons, a learned potential proposed more. The lowest form of that sort was taken, which needn't be the lowest in the cell. Where hops were searched, it then settled, step by step, into any lower minimum that it reaches with its charge kept, either over less than 0.2 eV or, if that minimum is no hop away, by a way no higher than its lowest hop. The film wasn't annealed about it. Only the ion F⁻ was searched, between the film's atoms or in the place of an O that it pushes out. The first starts lay within about 3.5 Å of the chosen O, and were followed wherever they relaxed to. A hop moves the defect by over 1.5 Å, or changes which anions are bonded to each other. It keeps its charge all the way, and in r²SCAN has a barrier back of at least 0.15 eV. Ways on which the charge leaves for a band weren't aimed at, and don't count. A move of under 2.5 Å counts only if the ion both loses a metal and gains one. Changing places with an O was hardly searched. A hop may only cross the void that it's in, and leaving that can take several times as much, so the lowest doesn't show how mobile it is. A hop's barrier is r²SCAN's highest saddle over the start, with no zero-point energy or correction for images. Where it has several, those within 0.1 eV of that one were tested too, and some lower ones, as where its prefactor is large. Its rate adds the waiting time over any of them that lengthens the wait by a quarter or more in some method. An untested one may still be the slowest. A rate is along that one way, and counts no time in any minimum but the start. A hop's end may fall further. A single hop may be undone, so these aren't the activation energies of diffusion. Climbing-image nudged elastic bands (NEBs) ran towards the likeliest neighbouring minima. A saddle was sought at each hump, and any that converged was relaxed down both sides, until saddles, or NEBs with no hump, joined the two ends, or a few rounds had run. The lowest hops found are given, with each sort of end in turn. Rates are from harmonic transition-state theory with quantum modes and no thermal expansion, times Skodje and Truhlar's tunnelling factor for a parabolic barrier. A prefactor is one saddle's rate divided by exp(−barrier/kT), so it includes the zero-point energy, which the barrier leaves out. Every method's rate has r²SCAN's prefactor, in which any other mode within 15 cm⁻¹ of zero counts as 15. The modes are the whole cell's, at the lower cutoff. Structures and charges are r²SCAN's. A way that was still unjoined after a few rounds of NEBs was dropped, unless those put it under every joined hop, in which case more were run. In, Ga and Zn count as bonded to O, F or N within 2.65, 2.35 and 2.5 Å, and to Cl within 0.35 more. Two anions are bonded within 2.1 Å, or 2.3 with Cl. A metal's count of O leaves out an added O₂. Its bond to O is broken or made if it passes that length by 0.15 Å on both sides.", "film's_making": "The film is modelled by 8 cubic, periodic and stoichiometric cells of 154 atoms, with no surface and no hydrogen of their own. A learned potential cooled each from a melt, at 10 K/ps from 1,900 to 700 K, at no pressure. r²SCAN relaxed the cells to zero pressure, though a cube keeps a shear stress of about 1 GPa, and aged them: it put a vacancy (neutral, and +2) or a proton at each O, or a hydride beside each metal atom, relaxed, undid that and relaxed again, and kept any form that was over 0.04 eV lower with no O–O or metal–metal bond. A wider search can still find lower ones. A sputtered or ALD film isn't made so, and its structure may differ.", "known_errors": "At 14 sites of seven such defects in two compositions, r²SCAN's search was repeated with about twice the starts and paths. Two, of F and Cl in an O's place, found lower starts and hadn't ended. Of the others' 14 lowest barriers, eight stayed within 0.05 eV, and six fell, by 3 to 23%, so a lower hop is often missed. Converged again in cells four times as large, in r²SCAN at the lower cutoff, 13 barriers moved by 0.06 eV (root mean square; 4% of their mean), and one of them by about 20%. Another, which moves 26 atoms, didn't converge there. At the same structures, 94 r²SCAN barriers, none of them O₂'s, differed in VASP by 0.05 eV (root mean square; 4% of their mean), and the oxide ion's by 9%. Against the RPA at the same structures, 131 barriers of F, Cl, N₂ and the oxide ion differed by 8% in r²SCAN, 4% in HSE06, 5% in DD-PBE0 and 14% in HISS (root mean squares, over their mean of 1.3 eV). These defects' prefactors weren't tested, and nor was the harmonic approximation.", "lab_check": "We know of no measured barrier or rate that is surely this defect's, so these values are unchecked.", "cell": {"atoms": "In7 Ga21 Zn42 O84", "side_Å": 12.59, "film's_density_g/cm³": 5.44}, "site": "cell 7, site 73, an O that was chosen at random, apart from its cell's others", "charges": [{"charge": "−1", "start": {"it_is": "a fluoride ion", "its_anions": [{"atom": "F", "its_metals_(and_how_many_O_each_has)": "Ga at 2.17 Å (4 O), Zn at 2.19 Å (4 O), Zn at 2.20 Å (4 O), In at 2.27 Å (4 O)", "Bader_charge_e": -0.82}]}, "search": "21 relaxations at neighbouring places, 22 NEBs and 25 saddles, some of which may be the same", "hops": [{"hop": "F moves to another place", "its_move_Å": 3.62, "its_metals": {"kept": "In", "lost": "GaZn2", "gained": "Ga"}, "saddles_on_the_way": 2, "film's_change": {"furthest_move": "F by 3.62 Å", "move_over_0.5_Å": "1 F, 1 Zn and 2 O", "bonds_broken": "1 Zn–O", "bonds_made": "1 Zn–O"}, "saddle": {"its_unstable_mode_moves_most": "F", "its_anions": [{"atom": "F", "its_metals_(and_how_many_O_each_has)": "In at 2.12 Å (4 O)", "Bader_charge_e": -0.8}], "atoms_within_3.5_Å_of_the_moving_F_xyz": "F 0.00 0.00 0.00; In 1.67 -0.13 1.30; Ga 0.68 -2.16 -0.90; O 2.20 -1.25 -0.43; Ga -1.07 2.46 -0.22; O -1.69 1.68 1.32; O 0.15 -0.21 2.82; O -1.46 1.71 -1.85; O -0.54 -2.90 0.30; O 0.05 -1.76 -2.55; Ga -2.23 -2.21 0.29; Ga -0.67 1.46 2.82; O -2.41 -1.28 1.84; O -2.72 -1.45 -1.33; O 2.79 1.61 1.00; O 0.57 3.40 0.08; Zn -2.99 0.51 -1.66", "imaginary_wavenumber_cm⁻¹": 115}, "end": {"it_is": "a fluoride ion", "its_anions": [{"atom": "F", "its_metals_(and_how_many_O_each_has)": "Ga at 1.98 Å (4 O), In at 2.15 Å (4 O)", "Bader_charge_e": -0.8}]}, "end_over_the_start_eV": {"r²SCAN": 0.07, "HSE06": 0.09, "DD-PBE0": 0.09, "HISS": 0.04, "HSE06, relaxed": 0.08}, "barrier_eV": {"r²SCAN": 0.42, "HSE06": 0.45, "DD-PBE0": 0.47, "HISS": 0.49, "HSE06, relaxed": 0.44}, "barrier's_range_across_methods": {"eV": 0.07, "percent_of_their_mean": 16}, "zero-point_change_eV": -0.01, "other_saddles_that_slow_it": [{"over_r²SCAN's_highest_eV": {"r²SCAN": -0.04, "HSE06": -0.04, "DD-PBE0": -0.04, "HISS": 0.03}, "imaginary_wavenumber_cm⁻¹": 74, "zero-point_change_eV": -0.03, "prefactor_THz": {"100 °C": 9.0, "250 °C": 8.1, "400 °C": 7.7}}], "rates": {"100 °C": {"prefactor_THz": 5.3, "log10_of_the_rate_per_second": {"r²SCAN": 7.0, "HSE06": 6.6, "DD-PBE0": 6.3, "HISS": 5.7, "HSE06, relaxed": 6.7}, "range_in_decades": 1.3}, "250 °C": {"prefactor_THz": 5.3, "log10_of_the_rate_per_second": {"r²SCAN": 8.6, "HSE06": 8.3, "DD-PBE0": 8.1, "HISS": 7.7, "HSE06, relaxed": 8.4}, "range_in_decades": 0.9}, "400 °C": {"prefactor_THz": 5.3, "log10_of_the_rate_per_second": {"r²SCAN": 9.5, "HSE06": 9.3, "DD-PBE0": 9.1, "HISS": 8.7, "HSE06, relaxed": 9.3}, "range_in_decades": 0.7}}, "notes": ["Its rates count the other saddle given too, while the barrier and the prefactor beside them are those of r²SCAN's highest alone. A height over it is from single points at both saddles, as the search left them, with spin tested only at a narrow gap. Relaxed HSE06 takes HSE06's."]}, {"hop": "F moves to another place", "its_move_Å": 3.39, "its_metals": {"kept": "none", "lost": "InGaZn2", "gained": "GaZn"}, "saddles_on_the_way": 2, "film's_change": {"furthest_move": "F by 3.39 Å", "move_over_0.5_Å": "1 F, 1 Zn and 2 O", "bonds_broken": "1 Zn–O", "bonds_made": "2 Zn–O"}, "saddle": {"its_unstable_mode_moves_most": "F", "its_anions": [{"atom": "F", "its_metals_(and_how_many_O_each_has)": "Ga at 1.97 Å (4 O)", "Bader_charge_e": -0.82}], "atoms_within_3.5_Å_of_the_moving_F_xyz": "F 0.00 0.00 0.00; Ga -1.89 0.53 -0.18; O -1.02 2.20 -0.53; O -2.02 -1.45 -0.21; Zn 2.03 -0.64 -1.33; O 2.30 1.23 -0.92; O 0.93 -2.37 -1.25; In 0.69 2.23 -1.64; Ga -1.49 -2.11 1.42; Zn -0.99 -2.22 -1.76; Zn 1.47 -2.67 0.62; O -2.74 0.87 1.44; O 0.26 -2.44 2.07; O 2.94 -1.31 0.37; O -1.65 -0.76 -2.97", "imaginary_wavenumber_cm⁻¹": 96}, "end": {"it_is": "a fluoride ion", "its_anions": [{"atom": "F", "its_metals_(and_how_many_O_each_has)": "Ga at 1.99 Å (4 O), Zn at 2.23 Å (4 O)", "Bader_charge_e": -0.81}]}, "end_over_the_start_eV": {"r²SCAN": 0.32, "HSE06": 0.31, "DD-PBE0": 0.31, "HISS": 0.33, "HSE06, relaxed": 0.3}, "barrier_eV": {"r²SCAN": 0.89, "HSE06": 0.89, "DD-PBE0": 0.9, "HISS": 0.93, "HSE06, relaxed": 0.89}, "barrier's_range_across_methods": {"eV": 0.04, "percent_of_their_mean": 5}, "zero-point_change_eV": 0.0, "rates": {"100 °C": {"prefactor_THz": 5.3, "log10_of_the_rate_per_second": {"r²SCAN": 0.7, "HSE06": 0.7, "DD-PBE0": 0.5, "HISS": 0.2, "HSE06, relaxed": 0.7}, "range_in_decades": 0.6}, "250 °C": {"prefactor_THz": 5.7, "log10_of_the_rate_per_second": {"r²SCAN": 4.2, "HSE06": 4.2, "DD-PBE0": 4.0, "HISS": 3.8, "HSE06, relaxed": 4.2}, "range_in_decades": 0.4}, "400 °C": {"prefactor_THz": 5.9, "log10_of_the_rate_per_second": {"r²SCAN": 6.1, "HSE06": 6.1, "DD-PBE0": 6.0, "HISS": 5.8, "HSE06, relaxed": 6.1}, "range_in_decades": 0.3}}}], "barriers_of_the_other_hops_that_were_found,_in_r²SCAN_at_the_lower_cutoff_eV": [1.22, 1.35, 1.56, 1.69, 1.76]}], "note_on_the_runs": "A run of rough relaxations has up to four, with the time of all and the steps of the longest.", "run_times": ["rough r²SCAN relaxations of a search, in our DFT code, 6 runs (155 atoms): 150 to 1,326 s each on 4 vCPUs (AMD EPYC, Intel Xeon).", "rough r²SCAN bands, with their saddles and descents, in our DFT code, 22 runs (155 atoms): 384 to 10,952 s each on 4 vCPUs (AMD EPYC, Intel Xeon).", "r²SCAN saddle search and single point, in our DFT code, 2 runs (155 atoms): 433 to 447 s each on 8 vCPUs (Intel Xeon).", "single points in HSE06, DD-PBE0, HISS, with the search for lower states, in our DFT code, 4 runs (155 atoms): 36 to 58 s each on one H100.", "HSE06 saddle search and single point, in our DFT code, 2 runs (155 atoms): 25 to 26 s each on one H100.", "r²SCAN relaxation and single point, in our DFT code, 2 runs (155 atoms): 204 to 409 s each on 8 vCPUs (Intel Xeon).", "HSE06 relaxation and single point, in our DFT code, 2 runs (155 atoms): 22 to 37 s each on one H100.", "the whole cell's rough r²SCAN force constants, by finite differences, in our DFT code, 4 runs (155 atoms): 179 to 197 s each on one H100.", "single points in r²SCAN, HSE06, DD-PBE0, HISS, with the search for lower states, in our DFT code, 2 runs (155 atoms): 41 to 53 s each on one H100."]}